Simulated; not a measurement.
{"series": "Diffusion of Bi along interfaces of Mo (bcc)", "what_changes": "the liner or cap", "about": "These values are gathered from the members' own records, and the series may have further members that aren't given here. A pair of members is compared in the methods that have both. The methods disagree on it if two put it in opposite orders, each by more than any stated margin, and it's otherwise too close to tell if one is within that margin. Signs are counted likewise. A percentage is null where the mean size is within the margin. Agreement between methods doesn't show that they're right.", "quantities": [{"quantity": "activation energy in the easiest direction, in eV", "methods_and_checks": ["r²SCAN forms and saddles in the DFT code, from a learned potential's search, with the other methods as single points on those structures, scaled to their own lattices. They're at 0 K, with one defect in a small periodic cell. Each activation energy counts from the lowest state in its own cell, so an interface that binds the mover can have a higher one than the crystal and still carry more. H, B, C, N and O were made to travel only as interstitials. Guests weren't tried inside the liner or cap. This sort missed its lab check, of activation energies along wires' interfaces. Differences between liners or caps were off by 0.39 eV, or 128% of their measured size. Real liners and caps are often amorphous, and ours are crystals."], "members": [{"member": "coincidence interface of Mo(001) with TiN(001)", "r²SCAN": 2.8, "PBEsol": 2.53, "RPBE": 2.45}, {"member": "coincidence interface of Mo(110) with Ti-terminated TiN(111)", "r²SCAN": 3.94, "PBEsol": 3.82, "RPBE": 3.53}], "agreement": {"margin": 0.05, "all methods": {"on_each_member's_sign": {"agree": 2, "disagree": 0}, "on_each_pair's_order": {"agree": 1, "disagree": 0}}, "PBEsol against r²SCAN": {"on_each_member's_sign": {"agree": 2, "disagree": 0}, "on_each_pair's_order": {"agree": 1, "disagree": 0}, "mean_difference": -0.195, "mean_absolute_difference_as_percent_of_the_mean_size": 5.8, "mean_absolute_difference_in_changes_between_members_as_percent_of_their_mean_size": 13.2}, "RPBE against r²SCAN": {"on_each_member's_sign": {"agree": 2, "disagree": 0}, "on_each_pair's_order": {"agree": 1, "disagree": 0}, "mean_difference": -0.38, "mean_absolute_difference_as_percent_of_the_mean_size": 11.3, "mean_absolute_difference_in_changes_between_members_as_percent_of_their_mean_size": 5.3}}}, {"quantity": "segregation energy of the lowest state, in eV (negative where it's bound)", "methods_and_checks": ["r²SCAN forms and saddles in the DFT code, from a learned potential's search, with the other methods as single points on those structures, scaled to their own lattices. They're at 0 K, with one defect in a small periodic cell. Each activation energy counts from the lowest state in its own cell, so an interface that binds the mover can have a higher one than the crystal and still carry more. H, B, C, N and O were made to travel only as interstitials. Guests weren't tried inside the liner or cap. This sort missed its lab check, of activation energies along wires' interfaces. Differences between liners or caps were off by 0.39 eV, or 128% of their measured size. Real liners and caps are often amorphous, and ours are crystals."], "members": [{"member": "coincidence interface of Mo(001) with TiN(001)", "r²SCAN": -2.11, "PBEsol": -1.73, "RPBE": -1.99}, {"member": "coincidence interface of Mo(110) with Ti-terminated TiN(111)", "r²SCAN": -1.21, "PBEsol": -1.19, "RPBE": -1.13}], "agreement": {"margin": 0.05, "all methods": {"on_each_member's_sign": {"agree": 2, "disagree": 0}, "on_each_pair's_order": {"agree": 1, "disagree": 0}}, "PBEsol against r²SCAN": {"on_each_member's_sign": {"agree": 2, "disagree": 0}, "on_each_pair's_order": {"agree": 1, "disagree": 0}, "mean_difference": 0.2, "mean_absolute_difference_as_percent_of_the_mean_size": 12.0, "mean_absolute_difference_in_changes_between_members_as_percent_of_their_mean_size": 40.0}, "RPBE against r²SCAN": {"on_each_member's_sign": {"agree": 2, "disagree": 0}, "on_each_pair's_order": {"agree": 1, "disagree": 0}, "mean_difference": 0.1, "mean_absolute_difference_as_percent_of_the_mean_size": 6.0, "mean_absolute_difference_in_changes_between_members_as_percent_of_their_mean_size": 4.4}}}, {"quantity": "activation energy in the easiest direction less the perfect crystal's, in eV", "methods_and_checks": ["r²SCAN forms and saddles in the DFT code, from a learned potential's search, with the other methods as single points on those structures, scaled to their own lattices. They're at 0 K, with one defect in a small periodic cell. Each activation energy counts from the lowest state in its own cell, so an interface that binds the mover can have a higher one than the crystal and still carry more. H, B, C, N and O were made to travel only as interstitials. Guests weren't tried inside the liner or cap. This sort missed its lab check, of activation energies along wires' interfaces. Differences between liners or caps were off by 0.39 eV, or 128% of their measured size. Real liners and caps are often amorphous, and ours are crystals."], "members": [{"member": "coincidence interface of Mo(001) with TiN(001)", "r²SCAN": -1.17, "PBEsol": -1.29, "RPBE": -1.09}, {"member": "coincidence interface of Mo(110) with Ti-terminated TiN(111)", "r²SCAN": -0.02, "PBEsol": 0.0, "RPBE": -0.01}], "agreement": {"margin": 0.05, "all methods": {"on_each_member's_sign": {"agree": 1, "disagree": 0, "too_close_to_tell": 1}, "on_each_pair's_order": {"agree": 1, "disagree": 0}}, "PBEsol against r²SCAN": {"on_each_member's_sign": {"agree": 1, "disagree": 0, "too_close_to_tell": 1}, "on_each_pair's_order": {"agree": 1, "disagree": 0}, "mean_difference": -0.05, "mean_absolute_difference_as_percent_of_the_mean_size": 11.8, "mean_absolute_difference_in_changes_between_members_as_percent_of_their_mean_size": 12.2}, "RPBE against r²SCAN": {"on_each_member's_sign": {"agree": 1, "disagree": 0, "too_close_to_tell": 1}, "on_each_pair's_order": {"agree": 1, "disagree": 0}, "mean_difference": 0.045, "mean_absolute_difference_as_percent_of_the_mean_size": 7.6, "mean_absolute_difference_in_changes_between_members_as_percent_of_their_mean_size": 6.1}}}, {"quantity": "activation energy of that mover's dilute flux in the easiest direction less the perfect crystal's, in eV (with the segregation energy counted)", "methods_and_checks": ["r²SCAN forms and saddles in the DFT code, from a learned potential's search, with the other methods as single points on those structures, scaled to their own lattices. They're at 0 K, with one defect in a small periodic cell. Each activation energy counts from the lowest state in its own cell, so an interface that binds the mover can have a higher one than the crystal and still carry more. H, B, C, N and O were made to travel only as interstitials. Guests weren't tried inside the liner or cap. This sort missed its lab check, of activation energies along wires' interfaces. Differences between liners or caps were off by 0.39 eV, or 128% of their measured size. Real liners and caps are often amorphous, and ours are crystals."], "members": [{"member": "coincidence interface of Mo(001) with TiN(001)", "r²SCAN": -3.28, "PBEsol": -3.02, "RPBE": -3.08}, {"member": "coincidence interface of Mo(110) with Ti-terminated TiN(111)", "r²SCAN": -1.23, "PBEsol": -1.19, "RPBE": -1.14}], "agreement": {"margin": 0.05, "all methods": {"on_each_member's_sign": {"agree": 2, "disagree": 0}, "on_each_pair's_order": {"agree": 1, "disagree": 0}}, "PBEsol against r²SCAN": {"on_each_member's_sign": {"agree": 2, "disagree": 0}, "on_each_pair's_order": {"agree": 1, "disagree": 0}, "mean_difference": 0.15, "mean_absolute_difference_as_percent_of_the_mean_size": 6.7, "mean_absolute_difference_in_changes_between_members_as_percent_of_their_mean_size": 10.7}, "RPBE against r²SCAN": {"on_each_member's_sign": {"agree": 2, "disagree": 0}, "on_each_pair's_order": {"agree": 1, "disagree": 0}, "mean_difference": 0.145, "mean_absolute_difference_as_percent_of_the_mean_size": 6.4, "mean_absolute_difference_in_changes_between_members_as_percent_of_their_mean_size": 5.4}}}]}